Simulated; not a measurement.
{"series": "Guests at the Σ19 (116)[1-10] symmetric tilt boundary of W (bcc)", "what_changes": "the guest", "about": "These values are gathered from the members' own records, and the series may have further members that aren't given here. A pair of members is compared in the methods that have both. The methods disagree on it if two put it in opposite orders, each by more than any stated margin, and it's otherwise too close to tell if one is within that margin. Signs are counted likewise. A percentage is null where the mean size is within the margin. Agreement between methods doesn't show that they're right.", "quantities": [{"quantity": "segregation energy, in eV: the guest's lowest form at the boundary less its lowest in the bulk, so negative where it's bound", "methods_and_checks": ["r²SCAN relaxations, from a learned potential's search, with the other methods as single points on those structures, scaled to their own lattices. They're at 0 K, with one guest in a small periodic cell. In our tests on 14 cases in metals, twice the area moved the lowest segregation energy by 0.04 eV on average (6% of the mean size, and at most 0.20 eV), and the change in the work of separation by 0.05 eV on average (5% of the mean size, and at most 0.39 eV). Harder searches on other potentials found a form over 0.05 eV lower, in the bulk or at the boundary, in none of 40 random cases, and on the faces in 1 of 40. This sort missed its lab check, of segregation energies in metals. Differences between guests' enthalpies in one metal were off by 0.43 eV, or 139% of their measured size. The median of three of our higher-energy boundaries stood for a polycrystal. Ours is the lowest site's energy at 0 K, while a measurement is made hot, and averages over many sites."], "members": [{"member": "B", "r²SCAN": -4.09, "PBEsol": -4.0, "RPBE": -3.7}, {"member": "C", "r²SCAN": -2.85, "PBEsol": -2.83, "RPBE": -2.54}, {"member": "N", "r²SCAN": -2.78, "PBEsol": -2.69, "RPBE": -2.57}, {"member": "O", "r²SCAN": -3.62, "PBEsol": -3.42, "RPBE": -3.33}, {"member": "F", "r²SCAN": -3.92, "PBEsol": -3.75, "RPBE": -3.61}, {"member": "Si", "r²SCAN": -2.26, "PBEsol": -2.07, "RPBE": -2.05}], "agreement": {"margin": 0.05, "all methods": {"on_each_member's_sign": {"agree": 6, "disagree": 0}, "on_each_pair's_order": {"agree": 14, "disagree": 0, "too_close_to_tell": 1}}, "PBEsol against r²SCAN": {"on_each_member's_sign": {"agree": 6, "disagree": 0}, "on_each_pair's_order": {"agree": 15, "disagree": 0}, "mean_difference": 0.127, "mean_absolute_difference_as_percent_of_the_mean_size": 3.9, "mean_absolute_difference_in_changes_between_members_as_percent_of_their_mean_size": 9.6}, "RPBE against r²SCAN": {"on_each_member's_sign": {"agree": 6, "disagree": 0}, "on_each_pair's_order": {"agree": 14, "disagree": 0, "too_close_to_tell": 1}, "mean_difference": 0.287, "mean_absolute_difference_as_percent_of_the_mean_size": 8.8, "mean_absolute_difference_in_changes_between_members_as_percent_of_their_mean_size": 9.1}}}, {"quantity": "change in the ideal work of separation, in eV for each guest, when the boundary is parted into two free faces, with the guest in its lowest form on or just under either face", "methods_and_checks": ["r²SCAN relaxations, from a learned potential's search, with the other methods as single points on those structures, scaled to their own lattices. They're at 0 K, with one guest in a small periodic cell. In our tests on 14 cases in metals, twice the area moved the lowest segregation energy by 0.04 eV on average (6% of the mean size, and at most 0.20 eV), and the change in the work of separation by 0.05 eV on average (5% of the mean size, and at most 0.39 eV). Harder searches on other potentials found a form over 0.05 eV lower, in the bulk or at the boundary, in none of 40 random cases, and on the faces in 1 of 40. This sort passed its lab check, of the sign of a guest's effect on cohesion in metals. Most of those measurements are loose, and the size of the change is unchecked."], "members": [{"member": "B", "r²SCAN": 0.12, "PBEsol": 0.15, "RPBE": 0.09}, {"member": "C", "note": "In r²SCAN, on the faces, the cell without the guest is magnetic, which may be an artefact.", "r²SCAN": -0.76, "PBEsol": -0.64, "RPBE": -0.78}, {"member": "N", "note": "In r²SCAN, on the faces, the cell without the guest is magnetic, which may be an artefact.", "r²SCAN": -1.1, "PBEsol": -1.07, "RPBE": -1.09}, {"member": "O", "note": "In r²SCAN, on the faces, the cell without the guest is magnetic, which may be an artefact.", "r²SCAN": -1.67, "PBEsol": -1.69, "RPBE": -1.88}, {"member": "F", "note": "In r²SCAN, on the faces, the cell without the guest is magnetic, which may be an artefact.", "r²SCAN": -3.33, "PBEsol": -3.29, "RPBE": -3.55}, {"member": "Si", "r²SCAN": -0.58, "PBEsol": -0.59, "RPBE": -0.58}], "agreement": {"margin": 0.05, "all methods": {"on_each_member's_sign": {"agree": 6, "disagree": 0}, "on_each_pair's_order": {"agree": 14, "disagree": 0, "too_close_to_tell": 1}}, "PBEsol against r²SCAN": {"on_each_member's_sign": {"agree": 6, "disagree": 0}, "on_each_pair's_order": {"agree": 14, "disagree": 0, "too_close_to_tell": 1}, "mean_difference": 0.0317, "mean_absolute_difference_as_percent_of_the_mean_size": 3.3, "mean_absolute_difference_in_changes_between_members_as_percent_of_their_mean_size": 4.1}, "RPBE against r²SCAN": {"on_each_member's_sign": {"agree": 6, "disagree": 0}, "on_each_pair's_order": {"agree": 15, "disagree": 0}, "mean_difference": -0.0783, "mean_absolute_difference_as_percent_of_the_mean_size": 6.5, "mean_absolute_difference_in_changes_between_members_as_percent_of_their_mean_size": 8.6}}}]}